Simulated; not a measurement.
{"formula": "Hf(P2S6)2", "space_group": "I4_1/a", "property": "phonon spectrum", "method": {"name": "harmonic phonons by finite displacements in r²SCAN", "program": "The DFT code for the forces and phonopy 4.13 for the interpolation, with our own scripts for the force constants and sums", "known_error": "In our tests of r²SCAN on insulators without moments, the highest optical frequency at Γ, without any longitudinal shift, was typically 1.3% from the measured one (91 crystals) and the entropy at 298 K 1.2% (62), with nine in ten within about 6 and 4%, but one soft polar mode was 30% too low."}, "notes": ["The force constants are from frozen waves at 4 distinct wavevectors, on a superlattice that is at least 19 Å across.", "The LO–TO splitting is from Born charges and ε∞ found by perturbation theory with r²SCAN.", "The sums over the modes are given whether or not the crystal survives to each temperature, and leave out anharmonicity and thermal expansion.", "An instability between the calculated wavevectors could be missed, as could a weak one to a uniform strain.", "The Debye temperature is that of a Debye spectrum with the same mean frequency, and can lie far from the usual one, which rests on the sound waves.", "The dispersion's lines are in the reciprocal axes of the conventional cell, and run from Γ up to the wave that doubles the primitive cell. A point with * is interpolated, which is least sure for the lowest branches, and can make a real mode imaginary. At ζ = 0 the longitudinal modes have their shift for that direction. Only the lowest and the highest modes are listed, and … stands for the rest.", "Wavevectors q are in the reciprocal axes of the conventional cell. After ≡ comes the shortest equivalent one.", "The values leave out spin–orbit coupling.", "The remaining notes are on the crystal's structure and ground state.", "The gap in r²SCAN is typically 20 to 30% too narrow, by our tests."], "structure": {"origin_choice": 2, "cell": {"a": 12.894, "c": 9.678}, "sites": [["Hf", "4a", 0, 0.25, 0.125], ["P", "16f", 0.0063, 0.0696, 0.3786], ["S", "16f", 0.0717, 0.4232, 0.5732], ["S", "16f", 0.0724, 0.3638, 0.9037], ["S", "16f", 0.0881, 0.424, 0.2138]], "relaxed_in": "r²SCAN", "starting_structure": "a guess, made by putting other elements into another crystal's structure, and relaxing or resizing it with learned potentials"}, "values": {"has_imaginary_modes": false, "highest_frequency_cm-1": 630, "optical_frequencies_at_gamma_cm-1": [39, 39, 48, 56, 56, 67, 72, 74, 74, 76, 88, 88, 91, 92, 92, 98, 105, 106, 108, 108, 118, 122, 127, 127, 134, 134, 134, 136, 141, 141, 144, 149, 157, 163, 166, 166, 172, 173, 176, 181, 181, 194, 195, 221, 221, 221, 225, 229, 229, 235, 235, 239, 255, 255, 259, 259, 261, 261, 265, 270, 270, 271, 297, 325, 333, 333, 340, 370, 371, 371, 371, 382, 382, 382, 388, 429, 430, 430, 430, 535, 536, 536, 538, 549, 549, 549, 567, 595, 604, 604, 606, 612, 618, 618, 619, 625, 626, 626, 628], "frequencies_at_zone_boundary_cm-1": {"q = (0, 0, 1) ≡ (1, 0, 0)": [18, 18, 36, 36, 56, 56, 56, 56, 59, 59, 76, 76, 77, 77, 86, 86, 95, 95, 98, 98, 106, 106, 118, 118, 123, 123, 129, 129, 130, 130, 141, 141, 144, 144, 158, 158, 166, 166, 167, 167, 174, 174, 182, 182, 194, 194, 222, 222, 229, 229, 229, 229, 232, 232, 247, 247, 255, 255, 259, 259, 260, 260, 271, 271, 290, 290, 332, 332, 333, 333, 371, 371, 371, 371, 381, 381, 391, 391, 430, 430, 430, 430, 535, 535, 537, 537, 548, 548, 568, 568, 603, 603, 606, 606, 611, 611, 618, 618, 629, 629, 630, 630], "q = (1/2, 1/2, 0)": [21, 21, 36, 36, 49, 49, 54, 54, 59, 59, 71, 71, 84, 84, 90, 90, 94, 94, 98, 98, 110, 110, 118, 118, 119, 119, 127, 127, 136, 136, 143, 143, 148, 148, 152, 152, 156, 156, 170, 170, 175, 175, 188, 188, 190, 190, 223, 223, 228, 228, 230, 230, 232, 232, 243, 243, 257, 257, 259, 259, 261, 261, 271, 271, 290, 290, 329, 329, 337, 337, 370, 370, 371, 371, 382, 382, 389, 389, 430, 430, 430, 430, 536, 536, 537, 537, 549, 549, 567, 567, 599, 599, 607, 607, 613, 613, 621, 621, 627, 627, 630, 630], "q = (1/2, 0, 1/2)": [32, 36, 44, 44, 46, 53, 61, 66, 71, 72, 74, 76, 78, 87, 87, 91, 95, 100, 100, 106, 106, 108, 112, 118, 120, 120, 128, 131, 132, 132, 136, 141, 144, 146, 150, 153, 154, 165, 165, 168, 174, 180, 182, 187, 187, 194, 219, 221, 228, 229, 229, 233, 239, 241, 244, 249, 252, 253, 254, 255, 255, 258, 267, 270, 282, 299, 332, 333, 334, 334, 371, 371, 371, 371, 381, 383, 385, 394, 429, 430, 431, 432, 535, 536, 538, 538, 548, 548, 554, 579, 600, 603, 604, 607, 615, 617, 619, 620, 620, 625, 625, 625]}, "dispersion_cm-1": {"(ζ, 0, 0)": {"ζ = 0": [0, 0, 0, 39, 39, 48, 56, 56, 67, 72, 74, 74, 75, 88, 90, 91, 92, 92, 98, 105, 106, "…", 619, 625, 626, 626, 627, 628], "ζ = 1/2*": [16, 18, 33, 37, 47, 48, 50, 57, 60, 70, 70, 75, 77, 82, 89, "…", 621, 628, 628, 629, 629], "ζ = 1": [18, 18, 36, 36, 56, 56, 56, 56, 59, 59, 76, 76, 77, 77, 86, 86, 95, 95, 98, 98, 106, 106, 118, 118, 123, 123, 129, 129, 130, 130, "…", 605, 605, 611, 611, 618, 618, 629, 629, 630, 630]}, "(ζ, ζ, 0)": {"ζ = 0": [0, 0, 0, 39, 39, 48, 56, 56, 67, 72, 74, 74, 75, 88, 90, 91, 92, 92, 98, 105, 106, "…", 619, 625, 626, 626, 627, 628], "ζ = 1/4*": [12, 15, 27, 36, 44, 50, 51, 56, 61, 70, 72, 75, 79, 82, 90, "…", 623, 626, 627, 628, 629], "ζ = 1/2": [21, 21, 36, 36, 49, 49, 54, 54, 59, 59, 71, 71, 84, 84, 90, 90, 94, 94, 98, 98, 110, 110, 118, 118, 119, 119, 127, 127, 136, 136, "…", 607, 607, 613, 613, 621, 621, 627, 627, 630, 630]}, "(0, 0, ζ)": {"ζ = 0": [0, 0, 0, 39, 39, 48, 56, 56, 67, 72, 74, 74, 75, 88, 88, 91, 92, 92, 98, 105, 106, 108, 108, "…", 618, 618, 619, 625, 626, 626, 628], "ζ = 1/2*": [32, 32, 46, 46, 53, 55, 55, 64, 71, 73, 74, 74, 77, 90, 90, 91, 97, 97, 98, 99, 107, 107, "…", 617, 617, 619, 620, 625, 625, 625], "ζ = 1": [18, 18, 36, 36, 56, 56, 56, 56, 59, 59, 76, 76, 77, 77, 86, 86, 95, 95, 98, 98, 106, 106, 118, 118, 123, 123, 129, 129, 130, 130, "…", 605, 605, 611, 611, 618, 618, 629, 629, 630, 630]}}, "density_of_states": {"bin_width_cm-1": 40, "percent_of_modes": [3, 10, 12, 12, 9, 8, 10, 2, 4, 8, 4, 0, 0, 6, 2, 11]}, "mean_frequency_cm-1": 275, "mean_frequency_by_element_cm-1": {"Hf": 111, "P": 399, "S": 247}, "debye_temperature_of_the_mean_frequency_K": 527, "widest_gap_cm-1": 103, "branch_groups": [{"branches": 46, "range_cm-1": [0, 197], "kinetic_energy_percent": {"S": 75, "P": 13, "Hf": 12}}, {"branches": 20, "range_cm-1": [218, 303], "kinetic_energy_percent": {"S": 85, "P": 13}}, {"branches": 4, "range_cm-1": [325, 340], "kinetic_energy_percent": {"S": 75, "P": 25}}, {"branches": 4, "range_cm-1": [370, 371], "kinetic_energy_percent": {"P": 52, "S": 48}}, {"branches": 4, "range_cm-1": [381, 397], "kinetic_energy_percent": {"S": 86, "P": 14}}, {"branches": 4, "range_cm-1": [428, 432], "kinetic_energy_percent": {"S": 99}}, {"branches": 4, "range_cm-1": [535, 539], "kinetic_energy_percent": {"P": 58, "S": 42}}, {"branches": 4, "range_cm-1": [548, 587], "kinetic_energy_percent": {"P": 54, "S": 46}}, {"branches": 12, "range_cm-1": [595, 630], "kinetic_energy_percent": {"P": 61, "S": 39}}], "zero_point_energy_meV_per_atom": 51.1, "vibrational_free_energy_meV_per_atom": {"50 K": 51, "100 K": 47, "200 K": 32, "298 K": 9, "600 K": -103, "1000 K": -308}, "vibrational_entropy_J_per_K_mol_atoms": {"50 K": 3.4, "100 K": 9.1, "200 K": 19.2, "298 K": 27.0, "600 K": 42.7, "1000 K": 55.1}, "isochoric_heat_capacity_J_per_K_mol_atoms": {"50 K": 5.5, "100 K": 11.3, "200 K": 17.8, "298 K": 20.8, "600 K": 23.7, "1000 K": 24.5}, "isochoric_specific_heat_at_298_K_J_per_g_K": 0.516, "mean_on_site_force_constant_N_per_m": {"Hf": 173, "P": 368, "S": 165}, "rms_displacement_along_one_axis_at_298_K_Å": {"Hf": 0.112, "P": 0.123, "S": 0.149}, "rms_displacement_along_one_axis_at_0_K_Å": {"Hf": 0.036, "P": 0.051, "S": 0.06}, "rms_displacement_by_axis_at_298_K_Å": {"Hf": {"c": 0.082, "perpendicular to c": 0.125}, "P": {"c": 0.097, "perpendicular to c": 0.134}, "S": {"c": 0.122, "perpendicular to c": 0.161}}}, "ground_state": {"method": "r²SCAN", "program": "dft", "energy_above_hull_meV_per_atom": 7, "magnetic_order": "none"}, "notes_on_the_results": {"notes": ["The optical frequencies at Γ are without the shift of the longitudinal modes, which takes none above the highest.", "The zone's boundary is listed only where a wave doubles the cell. The softest mode there has 77% of its kinetic energy on S and 14% on Hf. S moves furthest."]}, "run_times": {"this_property": ["r²SCAN single point, 117 runs: from 17 s (34 atoms, 32 k-points) to 2.4 min (68 atoms, 16 k-points) on 16 vCPUs, summing to 1.9 h.", "r²SCAN DFPT permittivity and Born charges with their ground state (34 atoms, 3×3×3 k-mesh, further k-points of its own for the field's response): 1.8 min on 16 vCPUs (Intel Xeon).", "phonopy, phonon spectrum and thermal properties from given force constants (34 atoms): 25 s on 4 vCPUs (Intel Xeon).", "phonopy, phonon density of states from given force constants (34 atoms): 7 s on 4 vCPUs (Intel Xeon).", "phonopy, phonon dispersion from given force constants (34 atoms): 3 s on 4 vCPUs (Intel Xeon).", "Together these used 31 vCPU-hours."]}}